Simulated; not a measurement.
{"formula": "Y3Ga5HfO14", "space_group": "P321", "property": "infrared spectrum", "method": {"name": "r²SCAN, from the harmonic vibrations at Γ and the Born charges", "program": "dft", "known_error": "In our tests of r²SCAN on 200 measured infrared and Raman lines of 41 crystals, half of the frequencies were within 1.6% and nine in ten within 7%, soft ones worst, but no intensity was compared with a measurement."}, "notes": ["By symmetry, the optical modes are 10A1, seen in Raman spectra alone; 12A2, seen in infrared spectra alone; and 22E, seen in both Raman and infrared spectra.", "Only a few kinds of bond are examined in naming a mode's motion, so it may also stretch others.", "The lines are at their harmonic, transverse frequencies, and a negative one is imaginary. Stability away from Γ wasn't calculated. Intensities are areas, averaged over directions and for a mole of the formula as it's written. A relative one has the largest as 100, and is null where symmetry forbids the line. Brackets give the direction of the field that is absorbed. Only the main shares of the kinetic energy are given.", "The values leave out spin–orbit coupling.", "The remaining notes are on the crystal's structure and ground state.", "The gap in r²SCAN is typically 20 to 30% too narrow, by our tests."], "caution": "Some of these results are doubtful; see the notes after them.", "structure": {"cell": {"a": 8.01, "c": 5.091}, "sites": [["Y", "3e", 0.4253, 0, 0], ["Ga", "2d", "1/3", "2/3", 0.4642], ["Ga", "3f", 0.7537, 0, 0.5], ["Hf", "1a", 0, 0, 0], ["O", "2d", "1/3", "2/3", 0.8186], ["O", "6g", 0.0721, 0.232, 0.7521], ["O", "6g", 0.1338, 0.6718, 0.2874]], "relaxed_in": "r²SCAN", "starting_structure": "a guess, made by putting other elements into another crystal's structure, and relaxing or resizing it with learned potentials"}, "values": {"infrared_active_lines": 34, "strongest_line_cm-1": null, "as_calculated_for_the_unstable_structure": {"strongest_line_cm-1": 540, "its_intensity_km_per_mol": 2981, "total_intensity_km_per_mol": 16471, "highest_polar_longitudinal_frequency_cm-1": 751, "lines": [{"frequency_cm-1": -50, "symmetry": "A2 (∥ c)", "relative_intensity": 8, "raman_active": false, "kinetic_energy": "O 65%, Y 32%"}, {"frequency_cm-1": 66, "symmetry": "E (⊥ c)", "relative_intensity": 22, "raman_active": true, "kinetic_energy": "Y 75%"}, {"frequency_cm-1": 84, "symmetry": "E (⊥ c)", "relative_intensity": 0, "raman_active": true, "kinetic_energy": "Ga 64%, O 17%"}, {"frequency_cm-1": 103, "symmetry": "A2 (∥ c)", "relative_intensity": 1, "raman_active": false, "kinetic_energy": "Hf 38%, Ga 29%, O 22%"}, {"frequency_cm-1": 116, "symmetry": "E (⊥ c)", "relative_intensity": 15, "raman_active": true, "kinetic_energy": "O 35%, Ga 30%, Y 22%"}, {"frequency_cm-1": 129, "symmetry": "E (⊥ c)", "relative_intensity": 0, "raman_active": true, "kinetic_energy": "Ga 37%, Y 36%, O 26%"}, {"frequency_cm-1": 148, "symmetry": "A2 (∥ c)", "relative_intensity": 0, "raman_active": false, "kinetic_energy": "Ga 43%, Y 41%"}, {"frequency_cm-1": 154, "symmetry": "A1", "relative_intensity": null, "raman_active": true, "kinetic_energy": "Y 61%, Ga 29%"}, {"frequency_cm-1": 167, "symmetry": "E (⊥ c)", "relative_intensity": 6, "raman_active": true, "kinetic_energy": "O 37%, Ga 36%, Hf 17%"}, {"frequency_cm-1": 168, "symmetry": "A2 (∥ c)", "relative_intensity": 22, "raman_active": false, "kinetic_energy": "O 56%, Ga 24%, Y 19%"}, {"frequency_cm-1": 178, "symmetry": "A1", "relative_intensity": null, "raman_active": true, "kinetic_energy": "Ga 68%, O 30%"}, {"frequency_cm-1": 193, "symmetry": "E (⊥ c)", "relative_intensity": 8, "raman_active": true, "kinetic_energy": "O 59%, Y 23%"}, {"frequency_cm-1": 212, "symmetry": "E (⊥ c)", "relative_intensity": 3, "raman_active": true, "kinetic_energy": "Y 46%, Ga 29%, O 17%"}, {"frequency_cm-1": 219, "symmetry": "A2 (∥ c)", "relative_intensity": 0, "raman_active": false, "kinetic_energy": "Ga 41%, O 32%, Y 19%"}, {"frequency_cm-1": 227, "symmetry": "A1", "relative_intensity": null, "raman_active": true, "kinetic_energy": "Ga 38%, O 33%, Y 28%"}, {"frequency_cm-1": 234, "symmetry": "E (⊥ c)", "relative_intensity": 32, "raman_active": true, "kinetic_energy": "O 62%, Ga 18%, Y 17%"}, {"frequency_cm-1": 244, "symmetry": "E (⊥ c)", "relative_intensity": 46, "raman_active": true, "kinetic_energy": "Ga 51%, O 42%"}, {"frequency_cm-1": 264, "symmetry": "E (⊥ c)", "relative_intensity": 2, "raman_active": true, "kinetic_energy": "Ga 63%, O 30%"}, {"frequency_cm-1": 272, "symmetry": "A2 (∥ c)", "relative_intensity": 5, "raman_active": false, "kinetic_energy": "Ga 50%, Y 17%, O 17%"}, {"frequency_cm-1": 278, "symmetry": "A1", "relative_intensity": null, "raman_active": true, "kinetic_energy": "O 84%"}, {"frequency_cm-1": 294, "symmetry": "E (⊥ c)", "relative_intensity": 3, "raman_active": true, "kinetic_energy": "O 64%, Ga 27%"}, {"frequency_cm-1": 327, "symmetry": "E (⊥ c)", "relative_intensity": 3, "raman_active": true, "kinetic_energy": "O 74%, Ga 16%"}, {"frequency_cm-1": 340, "symmetry": "A2 (∥ c)", "relative_intensity": 13, "raman_active": false, "kinetic_energy": "O 38%, Y 33%, Ga 23%"}, {"frequency_cm-1": 343, "symmetry": "E (⊥ c)", "relative_intensity": 0, "raman_active": true, "kinetic_energy": "O 88%"}, {"frequency_cm-1": 353, "symmetry": "E (⊥ c)", "relative_intensity": 52, "raman_active": true, "kinetic_energy": "O 84%"}, {"frequency_cm-1": 374, "symmetry": "A1", "relative_intensity": null, "raman_active": true, "kinetic_energy": "O 76%, Ga 20%"}, {"frequency_cm-1": 450, "symmetry": "E (⊥ c)", "relative_intensity": 20, "raman_active": true, "kinetic_energy": "O 95%"}, {"frequency_cm-1": 481, "symmetry": "A2 (∥ c)", "relative_intensity": 20, "raman_active": false, "kinetic_energy": "O 96%"}, {"frequency_cm-1": 503, "symmetry": "E (⊥ c)", "relative_intensity": 23, "raman_active": true, "kinetic_energy": "O 88%"}, {"frequency_cm-1": 538, "symmetry": "E (⊥ c)", "relative_intensity": 51, "raman_active": true, "kinetic_energy": "O 87%", "motion": "stretches Ga–O"}, {"frequency_cm-1": 540, "symmetry": "A2 (∥ c)", "relative_intensity": 100, "raman_active": false, "kinetic_energy": "O 75%, Ga 24%", "motion": "stretches Ga–O"}, {"frequency_cm-1": 553, "symmetry": "A1", "relative_intensity": null, "raman_active": true, "kinetic_energy": "O 84%, Ga 16%", "motion": "stretches Ga–O"}, {"frequency_cm-1": 571, "symmetry": "E (⊥ c)", "relative_intensity": 20, "raman_active": true, "kinetic_energy": "O 90%", "motion": "stretches Ga–O"}, {"frequency_cm-1": 587, "symmetry": "A2 (∥ c)", "relative_intensity": 17, "raman_active": false, "kinetic_energy": "O 87%", "motion": "stretches Ga–O"}, {"frequency_cm-1": 590, "symmetry": "E (⊥ c)", "relative_intensity": 17, "raman_active": true, "kinetic_energy": "O 92%", "motion": "stretches Ga–O"}, {"frequency_cm-1": 606, "symmetry": "A1", "relative_intensity": null, "raman_active": true, "kinetic_energy": "O 98%"}, {"frequency_cm-1": 636, "symmetry": "E (⊥ c)", "relative_intensity": 22, "raman_active": true, "kinetic_energy": "O 92%", "motion": "stretches Ga–O"}, {"frequency_cm-1": 663, "symmetry": "A2 (∥ c)", "relative_intensity": 14, "raman_active": false, "kinetic_energy": "O 92%", "motion": "stretches Ga–O"}, {"frequency_cm-1": 666, "symmetry": "A1", "relative_intensity": null, "raman_active": true, "kinetic_energy": "O 94%", "motion": "stretches Ga–O"}, {"frequency_cm-1": 680, "symmetry": "E (⊥ c)", "relative_intensity": 2, "raman_active": true, "kinetic_energy": "O 91%", "motion": "stretches Ga–O"}, {"frequency_cm-1": 704, "symmetry": "A1", "relative_intensity": null, "raman_active": true, "kinetic_energy": "O 98%", "motion": "stretches Ga–O"}, {"frequency_cm-1": 713, "symmetry": "E (⊥ c)", "relative_intensity": 7, "raman_active": true, "kinetic_energy": "O 95%", "motion": "stretches Ga–O"}, {"frequency_cm-1": 737, "symmetry": "A2 (∥ c)", "relative_intensity": 0, "raman_active": false, "kinetic_energy": "O 92%", "motion": "stretches Ga–O"}, {"frequency_cm-1": 754, "symmetry": "A1", "relative_intensity": null, "raman_active": true, "kinetic_energy": "O 94%", "motion": "stretches Ga–O"}]}}, "ground_state": {"method": "r²SCAN", "program": "dft", "energy_above_hull_meV_per_atom": 75, "magnetic_order": "none"}, "notes_on_the_results": {"notes": ["No line or strength counts as a value, since the structure is unstable.", "The Born charges, as means over directions and each element's atoms, are 3.84 for Y, 2.92 for Ga, 4.66 for Hf and −2.20 for O. A line's dipole needn't follow from the mean Born charges, since their principal values run from −2.84 to −1.59 for O.", "An imaginary frequency means that in r²SCAN the crystal would distort along that vibration. Moving the atoms along the vibration at 50i cm⁻¹ would lower the space group to P3."]}, "run_times": {"this_property": ["r²SCAN DFPT Γ-point phonons, permittivity and Born charges with their ground state (23 atoms, 36 k-points, further k-points of its own for the field's response): 84 s on 16 vCPUs (Intel Xeon)."]}}